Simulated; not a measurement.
{"material": "Fm-3m HfO₂(110) on Pbcn Rh₂O₃(001)", "family": "junctions of semiconductors and insulators", "design": {"substrate": "Rh2O3", "film": "HfO2 Fm-3m", "fit": 1}, "method": "One abrupt interface between two stoichiometric slabs in vacuum, at 0 K, with the film strained to the substrate. Indices are on the axes of each space group's standard setting. Each crystal was relaxed beforehand in r²SCAN+rVV10 in VASP. The learned potential PET-MAD ranked its faces and endings, and with D3 chose the arrangement, and but for magnetic metals and some other magnets set the film's thinning and inner displacements and each slab's far face, which DFT holds as they are. r²SCAN+rVV10 in our DFT code (PAW, 480 eV, dipole correction) relaxed up to 6 Å on each side of the interface, and the same atoms of each slab alone, for up to three pairs of endings. The values are those of the pair with the highest work of separation less the cost of its two cuts, which is the potential's less what the bare slabs gain in DFT. Band edges are those of the unstrained bulk crystals in HSE06, plus any spin–orbit shift from r²SCAN in VASP, lined up by the atoms' potentials in each slab's middle, and followed to the interface along any field there.", "check_against_measurements": {"summary": "The valence offsets were compared with published measurements on 103 pairs, whatever face was measured, and the conduction offsets on 40, many of them derived from measured gaps. They were 0.91 and 0.93 eV off (root mean square). Half of the valence offsets were within 0.38 eV, but 19 missed by over 1 eV, and the worst by 3.9 eV. Sorted afterwards, those with a face that is said to be made neutral by a partly filled plane, or with a warning of a field, did no better than predicting no change, and those with a gap of over 6 eV were about 1.2 eV off. The work and the dipole are unchecked. About a fifth of the library was added after this comparison: most of its magnets, ordered alloys and semimetals, every crystal of over 24 atoms, and those with Pr, Nd or a noble gas.", "properties": {"valence offset": {"bar": "missed, with a mean error in a change of 0.92 eV, against a bar of 0.35 and 1.76 for predicting no change", "least_change_taken_as_resolved": "0.95 eV"}, "conduction offset": {"bar": "missed, with a mean error in a change of 0.70 eV, against a bar of 0.35 and 1.42 for predicting no change", "least_change_taken_as_resolved": "0.95 eV"}}}, "known_limit": "Our DFT code often warns that a k-mesh, which is shifted off Γ, lacks the crystal's symmetry. For 107 bulk crystals with that warning, the HSE06 gaps were within 0.1 eV of VASP's. Its effect on the slabs is untested.", "warnings": ["Nothing tests how far the two crystals would react in time, or whether this interface could be grown. Other faces, endings or oxygen contents can give very different values."], "caution": "Some of these results are doubtful; see the notes after them.", "substrate": {"formula": "Rh2O3", "space_group": "Pbcn", "lattice_lengths_A": [7.244, 5.177, 5.38], "face": "(001)", "cells_in_the_ending": 1, "outer_planes_before_relaxing": "O, O₂ at 0.7 Å, Rh₂ at 1.2 Å, Rh₂ at 1.5 Å (the cut goes through a plane of O₂, and leaves it partly filled, with O)", "on_the_relaxed_bare_face": "each element's outermost atom lies at a depth of 0.0 Å for O and 1.0 Å for Rh", "hse06_gap_eV": 2.56, "r2scan_rvv10_gap_without_spin_orbit_coupling_eV": 0.99, "spin_orbit_coupling_included": true, "bare_ionisation_energy_eV": 7.44, "bare_electron_affinity_eV": 4.88}, "film": {"formula": "HfO2", "space_group": "Fm-3m", "lattice_lengths_A": [5.038, 5.038, 5.038], "face": "(110)", "cells_in_the_ending": 1, "outer_planes_before_relaxing": "HfO₂, HfO₂ at 1.8 Å", "on_the_relaxed_bare_face": "each element's outermost atom lies at a depth of 0.0 Å for O and 0.3 Å for Hf", "note": "The lattice lengths are the unstrained crystal's, and the bare levels the strained film's.", "hse06_gap_eV": 5.43, "r2scan_rvv10_gap_without_spin_orbit_coupling_eV": 4.29, "spin_orbit_coupling_included": true, "bare_ionisation_energy_eV": 6.85, "bare_electron_affinity_eV": 1.41}, "fit": "2 cells of HfO₂(110) on 1 of Rh₂O₃(001), with [001] along [010], in 37.5 Å² and 156 atoms; the film is strained by +2.8% and +1.7% in the plane and −1.6% along its normal", "values": {"valence_offset_eV": -1.02, "conduction_offset_eV": 1.85, "work_of_separation_J_per_m2": 2.51, "shortest_distance_across_A": 2.0, "interface_dipole_eV": -1.61, "alignment": "straddling (type I), with the lower conduction edge in Rh₂O₃ and the higher valence edge in Rh₂O₃"}, "standard_errors": {}, "definitions": {"valence_offset_eV": "The film's valence edge less the substrate's.", "conduction_offset_eV": "The film's conduction edge less the substrate's.", "work_of_separation_J_per_m2": "The energy to part the interface into two relaxed slabs, with the film still strained.", "shortest_distance_across_A": "The shortest distance between an atom of the substrate and one of the film.", "interface_dipole_eV": "How far joining raises the film's levels against the substrate's, from where a common vacuum level puts them."}, "search": ["the learned potential PET-MAD, with D3's dispersion, relaxed 32 placings, and has a work of separation of 2.26 J/m² for this one", "Rh₂O₃ ends, before relaxing and in one cell of its face, in O, O₂ at 0.7 Å, Rh₂ at 1.2 Å, Rh₂ at 1.5 Å (the cut goes through a plane of O₂, and leaves it partly filled, with O)", "HfO₂ ends, before relaxing and in one cell of its face, in HfO₂, HfO₂ at 1.8 Å"], "other_endings": [], "bonding": "shortest distance across 2.00 Å (O–Rh, the film's atom first); contacts within 1.17 times their covalent radii and 0.7 Å of both atoms' shortest: O–Rh 10.7 per nm² at 2.00–2.16 Å, Hf–O 10.7 per nm² at 2.08–2.76 Å", "structure": {"cell_A": [[5.177, 0.0, 0.0], [0.0, 7.244, 0.0], [0.0, 0.0, 56.0]], "symbols": "O O O Rh Rh Rh Rh O O O O O O Rh Rh Rh Rh O O O O O O Rh Rh Rh Rh O O O O O O Rh Rh Rh Rh O O O O O O Rh Rh Rh Rh O O O O O O Rh Rh Rh Rh O O O O O O Rh Rh Rh Rh O O O O O O Rh Rh Rh Rh O O O O O O Rh Rh Rh Rh O O O Hf O O Hf O O Hf O O Hf O O Hf O O Hf O O Hf O O Hf O O Hf O O Hf O O Hf O O Hf O O Hf O O Hf O O Hf O O Hf O O Hf O O Hf O O Hf O O Hf O O Hf O O Hf O O", "substrate_atoms": 90, "positions_from_the_learned_potential_A": [[0.3, 3.9, 6.58], [3.09, 2.56, 7.2], [0.53, 1.12, 7.24], [1.34, 6.56, 7.71], [3.89, 4.37, 7.6], [3.86, 0.84, 7.88], [1.27, 2.89, 7.87], [2.03, 4.76, 8.41], [4.58, 6.18, 8.31], [2.36, 0.09, 9.1], [4.89, 3.62, 9.12], [4.63, 1.1, 9.88], [2.03, 2.53, 9.86], [1.29, 4.39, 10.28], [3.89, 6.49, 10.27], [3.87, 2.85, 10.62], [1.29, 0.79, 10.62], [0.55, 6.15, 11.05], [3.14, 4.72, 11.05], [2.85, 7.24, 11.8], [0.25, 3.62, 11.8], [3.14, 2.53, 12.53], [0.55, 1.1, 12.53], [1.29, 6.47, 12.98], [3.88, 4.4, 12.98], [3.88, 0.77, 13.31], [1.3, 2.85, 13.31], [2.04, 4.72, 13.75], [4.63, 6.15, 13.75], [2.33, 0.0, 14.49], [4.92, 3.62, 14.49], [4.63, 1.1, 15.22], [2.04, 2.53, 15.22], [1.3, 4.4, 15.67], [3.88, 6.47, 15.67], [3.88, 2.85, 16.0], [1.29, 0.77, 16.0], [0.55, 6.15, 16.44], [3.14, 4.72, 16.44], [2.85, 0.0, 17.18], [0.26, 3.62, 17.18], [3.14, 2.53, 17.91], [0.55, 1.1, 17.91], [1.29, 6.47, 18.36], [3.88, 4.4, 18.36], [3.88, 0.77, 18.69], [1.3, 2.85, 18.69], [2.04, 4.72, 19.13], [4.63, 6.15, 19.13], [2.33, 0.0, 19.87], [4.92, 3.62, 19.87], [4.63, 1.1, 20.6], [2.04, 2.53, 20.6], [1.3, 4.4, 21.05], [3.88, 6.47, 21.05], [3.88, 2.85, 21.38], [1.29, 0.77, 21.38], [0.55, 6.15, 21.82], [3.14, 4.72, 21.82], [2.85, 0.0, 22.56], [0.26, 3.62, 22.56], [3.14, 2.53, 23.29], [0.55, 1.1, 23.29], [1.29, 6.47, 23.74], [3.88, 4.4, 23.74], [3.88, 0.77, 24.07], [1.3, 2.85, 24.07], [2.04, 4.72, 24.51], [4.63, 6.15, 24.51], [2.32, 0.0, 25.26], [4.92, 3.62, 25.25], [4.62, 1.1, 25.98], [2.05, 2.52, 25.98], [1.31, 4.38, 26.42], [3.9, 6.48, 26.42], [3.89, 2.83, 26.77], [1.28, 0.79, 26.75], [0.55, 6.15, 27.16], [3.18, 4.71, 27.17], [2.87, 0.0, 27.94], [0.29, 3.6, 27.94], [3.13, 2.5, 28.71], [0.47, 1.13, 28.76], [1.26, 6.51, 29.0], [3.92, 4.39, 29.07], [3.81, 0.72, 29.58], [1.31, 2.92, 29.48], [2.08, 4.77, 29.67], [4.69, 6.12, 29.87], [4.95, 3.74, 30.65], [0.38, 4.61, 49.08], [1.69, 2.8, 49.36], [4.44, 2.8, 49.42], [3.03, 2.8, 47.85], [4.16, 4.61, 47.62], [1.64, 0.99, 47.53], [0.97, 0.98, 45.56], [2.54, 2.8, 45.78], [5.17, 2.8, 45.6], [3.52, 2.8, 43.93], [4.81, 0.99, 43.93], [2.24, 4.61, 43.93], [0.94, 0.99, 42.17], [2.22, 2.8, 42.17], [4.83, 2.8, 42.17], [3.52, 2.8, 40.42], [4.81, 0.99, 40.42], [2.24, 0.99, 40.42], [0.94, 0.99, 38.67], [2.22, 2.8, 38.67], [4.83, 2.8, 38.67], [3.52, 2.8, 36.92], [4.81, 0.99, 36.92], [2.24, 0.99, 36.92], [1.06, 0.8, 35.22], [1.52, 2.71, 35.47], [3.98, 3.37, 34.96], [3.82, 2.99, 32.91], [5.01, 1.38, 33.69], [2.46, 1.17, 33.47], [1.08, 1.15, 31.89], [2.15, 2.86, 31.45], [4.33, 1.34, 31.43], [0.38, 0.99, 49.08], [1.69, 6.42, 49.36], [4.44, 6.42, 49.42], [3.03, 6.42, 47.85], [4.16, 0.99, 47.62], [1.64, 4.61, 47.53], [0.97, 4.61, 45.56], [2.54, 6.43, 45.78], [5.17, 6.42, 45.6], [3.52, 6.42, 43.93], [4.81, 4.61, 43.93], [2.24, 0.99, 43.93], [0.94, 4.61, 42.17], [2.22, 6.42, 42.17], [4.83, 6.42, 42.17], [3.52, 6.42, 40.42], [4.81, 4.61, 40.42], [2.24, 4.61, 40.42], [0.94, 4.61, 38.67], [2.22, 6.42, 38.67], [4.83, 6.42, 38.67], [3.52, 6.42, 36.92], [4.81, 4.61, 36.92], [2.24, 4.61, 36.92], [0.79, 4.48, 35.22], [2.24, 6.32, 35.02], [4.78, 6.41, 35.12], [3.74, 6.79, 33.45], [0.46, 3.99, 33.21], [3.07, 5.04, 32.63], [1.26, 4.96, 31.59], [2.17, 7.16, 30.65], [0.46, 6.49, 32.57]], "relaxed_positions_A": [[0.3, 3.9, 6.58], [3.09, 2.56, 7.2], [0.53, 1.12, 7.24], [1.34, 6.56, 7.71], [3.89, 4.37, 7.6], [3.86, 0.84, 7.88], [1.27, 2.89, 7.87], [2.03, 4.76, 8.41], [4.58, 6.18, 8.31], [2.36, 0.09, 9.1], [4.89, 3.62, 9.12], [4.63, 1.1, 9.88], [2.03, 2.53, 9.86], [1.29, 4.39, 10.28], [3.89, 6.49, 10.27], [3.87, 2.85, 10.62], [1.29, 0.79, 10.62], [0.55, 6.15, 11.05], [3.14, 4.72, 11.05], [2.85, 7.24, 11.8], [0.25, 3.62, 11.8], [3.14, 2.53, 12.53], [0.55, 1.1, 12.53], [1.29, 6.47, 12.98], [3.88, 4.4, 12.98], [3.88, 0.77, 13.31], [1.3, 2.85, 13.31], [2.04, 4.72, 13.75], [4.63, 6.15, 13.75], [2.33, 0.0, 14.49], [4.92, 3.62, 14.49], [4.63, 1.1, 15.22], [2.04, 2.53, 15.22], [1.3, 4.4, 15.67], [3.88, 6.47, 15.67], [3.88, 2.85, 16.0], [1.29, 0.77, 16.0], [0.55, 6.15, 16.44], [3.14, 4.72, 16.44], [2.85, 0.0, 17.18], [0.26, 3.62, 17.18], [3.14, 2.53, 17.91], [0.55, 1.1, 17.91], [1.29, 6.47, 18.36], [3.88, 4.4, 18.36], [3.88, 0.77, 18.69], [1.3, 2.85, 18.69], [2.04, 4.72, 19.13], [4.63, 6.15, 19.13], [2.33, 0.0, 19.87], [4.92, 3.62, 19.87], [4.63, 1.1, 20.6], [2.04, 2.53, 20.6], [1.3, 4.4, 21.05], [3.88, 6.47, 21.05], [3.88, 2.85, 21.38], [1.29, 0.77, 21.38], [0.55, 6.15, 21.82], [3.14, 4.72, 21.82], [2.85, 0.0, 22.56], [0.26, 3.62, 22.56], [3.14, 2.53, 23.29], [0.55, 1.1, 23.29], [1.29, 6.47, 23.74], [3.88, 4.4, 23.74], [3.88, 0.77, 24.07], [1.3, 2.85, 24.07], [2.04, 4.72, 24.51], [4.63, 6.15, 24.51], [2.32, 0.0, 25.25], [4.92, 3.62, 25.25], [4.62, 1.09, 25.98], [2.05, 2.53, 25.98], [1.3, 4.39, 26.43], [3.88, 6.47, 26.42], [3.88, 2.83, 26.76], [1.29, 0.8, 26.74], [0.55, 6.15, 27.15], [3.16, 4.71, 27.19], [2.86, 0.0, 27.93], [0.28, 3.6, 27.95], [3.11, 2.5, 28.69], [0.48, 1.13, 28.71], [1.23, 6.51, 29.01], [3.9, 4.39, 29.09], [3.81, 0.71, 29.54], [1.3, 2.91, 29.48], [2.05, 4.77, 29.71], [4.66, 6.12, 29.87], [4.91, 3.7, 30.73], [0.67, 4.66, 49.01], [1.98, 2.85, 49.3], [4.73, 2.84, 49.36], [3.32, 2.84, 47.79], [4.45, 4.65, 47.56], [1.93, 1.04, 47.47], [1.26, 1.03, 45.49], [2.83, 2.85, 45.72], [5.46, 2.84, 45.54], [3.81, 2.84, 43.86], [5.1, 1.03, 43.86], [2.53, 4.65, 43.86], [1.22, 1.03, 42.11], [2.51, 2.84, 42.11], [5.12, 2.84, 42.11], [3.81, 2.84, 40.36], [5.1, 1.03, 40.36], [2.53, 1.03, 40.36], [1.22, 1.03, 38.61], [2.51, 2.84, 38.61], [5.12, 2.84, 38.61], [3.81, 2.84, 36.85], [5.1, 1.03, 36.85], [2.53, 1.03, 36.85], [1.2, 0.91, 35.16], [0.73, 2.8, 35.66], [3.18, 3.31, 34.82], [3.79, 2.99, 32.87], [5.02, 1.42, 33.69], [2.46, 1.15, 33.4], [1.09, 1.15, 31.82], [2.14, 2.88, 31.46], [4.31, 1.25, 31.45], [0.67, 1.03, 49.01], [1.98, 6.47, 49.3], [4.73, 6.47, 49.36], [3.32, 6.47, 47.79], [4.45, 1.03, 47.56], [1.93, 4.66, 47.47], [1.26, 4.65, 45.49], [2.83, 6.47, 45.72], [5.46, 6.46, 45.54], [3.81, 6.47, 43.86], [5.1, 4.65, 43.86], [2.53, 1.03, 43.86], [1.22, 4.66, 42.11], [2.51, 6.47, 42.11], [5.12, 6.47, 42.11], [3.81, 6.47, 40.36], [5.1, 4.65, 40.36], [2.53, 4.65, 40.36], [1.22, 4.66, 38.61], [2.51, 6.47, 38.61], [5.12, 6.47, 38.61], [3.81, 6.47, 36.85], [5.1, 4.65, 36.85], [2.53, 4.65, 36.85], [1.28, 4.58, 35.16], [2.59, 6.44, 35.04], [5.13, 6.41, 35.05], [3.87, 6.83, 33.39], [0.42, 4.02, 33.3], [3.06, 5.07, 32.64], [1.24, 4.91, 31.62], [2.2, 7.21, 30.62], [0.54, 6.51, 32.52]], "largest_force_eV_per_A": 0.071}, "notes_on_the_results": {"warnings": ["Alone, the slab of Rh₂O₃ has states deep in its gap, as a face that isn't fully reconstructed does. Its bare levels, the dipole and the work may therefore be far from a real surface's, and so may the line-up where the crystals hardly bond.", "The joined cell has next to no gap in r²SCAN, so the offsets depend on how the states there are filled.", "The joined cell has rearranged, moving an atom of O in HfO₂ by 2.0 Å, and another search could end elsewhere."]}, "run_times": ["structure search with the learned potential PET-MAD and D3 (156 atoms): 471 s on 16 vCPUs (AMD EPYC).", "r²SCAN+rVV10 potentials and edges of a bulk crystal in our DFT code, 2 runs (3 to 20 atoms): 7 to 10 s each on 16 vCPUs (AMD EPYC, Intel Xeon).", "HSE06 band edges of a bulk crystal in our DFT code (20 atoms): 6 s on 60 vCPUs (AMD EPYC).", "HSE06 band edges of a bulk crystal in our DFT code (3 atoms): 8 s on 16 vCPUs (Intel Xeon).", "r²SCAN+rVV10 relaxation of a slab in our DFT code, 3 runs (66 to 156 atoms): 68 to 923 s each on 16 vCPUs (Intel Xeon).", "r²SCAN+rVV10 single point of a slab in our DFT code, 3 runs (66 to 156 atoms): 57 to 329 s each on 16 vCPUs (Intel Xeon)."]}